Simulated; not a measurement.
{"series": "Adsorption of the hydrides of group 15 on Si(100)-(2×1), with one OH and one H on each dimer, and every OH on the same side of the row", "what_changes": "the element", "about": "These values are gathered from the members' own records, and the series may have further members that aren't given here. A pair of members is compared in the methods that have both. The methods disagree on it if two put it in opposite orders, each by more than any stated margin, and it's otherwise too close to tell if one is within that margin. Signs are counted likewise. A percentage is null where the mean size is within the margin. Agreement between methods doesn't show that they're right.", "quantities": [{"quantity": "adsorption energy, in eV", "methods_and_checks": ["Plane-wave PAW DFT, with one adsorbate in a periodic slab's cell. A learned potential proposed the poses, r²SCAN+rVV10 relaxed the best, and the other functionals took its lowest structure, which they relaxed again on metals and left as it was elsewhere, so another form may be lower in them. Each value is for the lowest structure found in which the adsorbate stays whole, counted from the clean slab and the free adsorbate, and is negative for binding. A member that reacted in every start, or in effect in its lowest structure, is missing. Reactions weren't searched for and no barrier was calculated, so a member with no remark on a lower product may be only metastable too. Members can also differ in their cell, as each one's coverage shows, and unlike surfaces in their slab's thickness and in how fully they're ended."], "members": [{"member": "NH3", "note": "0.8 per nm²; hydrogen-bonded; counted from a metastable form of the clean slab; its class is unchecked against measurements", "r²SCAN+rVV10": -0.72, "rev-vdW-DF2": -0.7, "RPBE-D3": -0.66, "HSE06-D3": -0.71, "ωB97M-V": -0.63}, {"member": "PH3", "note": "0.8 per nm²; no bond to the surface; counted from a metastable form of the clean slab; its class is unchecked against measurements", "r²SCAN+rVV10": -0.32, "rev-vdW-DF2": -0.33, "RPBE-D3": -0.29, "HSE06-D3": -0.39, "ωB97M-V": -0.31}, {"member": "AsH3", "note": "0.8 per nm²; no bond to the surface; counted from a metastable form of the clean slab; its class is unchecked against measurements", "r²SCAN+rVV10": -0.27, "rev-vdW-DF2": -0.27, "RPBE-D3": -0.26, "HSE06-D3": -0.37, "ωB97M-V": -0.28}], "agreement": {"margin": 0.05, "all methods": {"on_each_member's_sign": {"agree": 3, "disagree": 0}, "on_each_pair's_order": {"agree": 2, "disagree": 0, "too_close_to_tell": 1}}, "rev-vdW-DF2 against r²SCAN+rVV10": {"on_each_member's_sign": {"agree": 3, "disagree": 0}, "on_each_pair's_order": {"agree": 2, "disagree": 0, "too_close_to_tell": 1}, "mean_difference": 0.00333, "mean_absolute_difference_as_percent_of_the_mean_size": 2.3, "mean_absolute_difference_in_changes_between_members_as_percent_of_their_mean_size": 6.7}, "RPBE-D3 against r²SCAN+rVV10": {"on_each_member's_sign": {"agree": 3, "disagree": 0}, "on_each_pair's_order": {"agree": 2, "disagree": 0, "too_close_to_tell": 1}, "mean_difference": 0.0333, "mean_absolute_difference_as_percent_of_the_mean_size": 7.6, "mean_absolute_difference_in_changes_between_members_as_percent_of_their_mean_size": 11.1}, "HSE06-D3 against r²SCAN+rVV10": {"on_each_member's_sign": {"agree": 3, "disagree": 0}, "on_each_pair's_order": {"agree": 2, "disagree": 0, "too_close_to_tell": 1}, "mean_difference": -0.0533, "mean_absolute_difference_as_percent_of_the_mean_size": 13.7, "mean_absolute_difference_in_changes_between_members_as_percent_of_their_mean_size": 24.4}, "ωB97M-V against r²SCAN+rVV10": {"on_each_member's_sign": {"agree": 3, "disagree": 0}, "on_each_pair's_order": {"agree": 2, "disagree": 0, "too_close_to_tell": 1}, "mean_difference": 0.03, "mean_absolute_difference_as_percent_of_the_mean_size": 8.4, "mean_absolute_difference_in_changes_between_members_as_percent_of_their_mean_size": 22.2}}}]}